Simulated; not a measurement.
{"film": "amorphous In–Ga oxide (In:Ga = 1:2)", "defect": "one H in an oxygen vacancy", "series": "Single H atoms in oxygen vacancies in amorphous In–Ga oxide (In:Ga = 1:2), from site to site", "method": "Plane-wave PAW DFT in our DFT code, at the one k-point (¼, ¼, ¼) and at the film's own fixed lattice. r²SCAN found the structures, with the middle of a smooth cutoff at 330 eV in the searches and then at 540 eV. HSE06, DD-PBE0 and HISS are single points at those structures, at 510 eV. DD-PBE0 has 1/ε∞ = 0.284 of exact exchange, by the film's calculated ε∞, and HISS is a double range-separated hybrid. An even number of electrons was relaxed without spin, and then tested for a lower magnetic state in r²SCAN, but in the hybrids only at saddles with a narrow gap. \"HSE06, relaxed\" is no single point, but has each structure converged again in HSE06. At each charge DFT relaxed starting structures about the site, and for a full shell that stayed there a learned potential proposed more. The lowest form at the site was taken, which needn't be the lowest in the cell. Where hops were searched, it then settled, step by step, into any lower minimum that it reaches with its electrons kept, either over less than 0.2 eV or, if that minimum is no hop away, by a way no higher than its lowest hop. Values are for the settled form unless they say otherwise. Only forms with the H on metal were searched, and a hydroxyl beside trapped electrons may lie lower. Further electrons count as the defect's if a metal within 4.2 Å of the H has a good share of them, so their trap may be a new bond beside it. Some starts at −1 moved metals or an O by 1 to 3 Å to make room for one, and how fast such a form arises is unknown. The learned potential followed up only the first round of those starts, and only where that gave a new or lower form. A hop moves an O or H by over 1.5 Å to another site, or changes what an H is bonded to. It keeps any trapped electrons at every minimum and saddle on its way, and in r²SCAN has a barrier back of at least 0.15 eV. Its barrier is r²SCAN's highest saddle over the start, with no zero-point energy or correction for images. Where it has several, those within 0.1 eV of that one were tested too, and some lower ones, as where its prefactor is large. Its rate adds the waiting time over any of them that lengthens the wait by a quarter or more in some method. An untested one may still be the slowest. A rate is along that one way, and counts no time in any minimum but the start. A hop's end may fall further. A single hop may be undone, so these aren't the activation energies of diffusion. Climbing-image nudged elastic bands (NEBs) ran towards the likeliest neighbouring minima. A saddle was sought at each hump, and any that converged was relaxed down both sides, until saddles, or NEBs with no hump, joined the two ends, or a few rounds had run. The lowest hops found are given, with each sort of end in turn. Rates are from harmonic transition-state theory with quantum modes and no thermal expansion, times Skodje and Truhlar's tunnelling factor for a parabolic barrier. A prefactor is one saddle's rate divided by exp(−barrier/kT), so it includes the zero-point energy, which the barrier leaves out. Every method's rate has r²SCAN's prefactor, in which any other mode within 15 cm⁻¹ of zero counts as 15. The modes are the whole cell's, at the lower cutoff. Structures and charges are r²SCAN's. In, Ga and Zn count as bonded to O within 2.65, 2.35 and 2.5 Å, and to H within 2.45, 2.2 and 2.25. A bond to O is broken or made if it passes that by 0.15 Å on both sides. Coordinates are in Å from the O, the vacant site, the H or the middle of two H.", "film's_making": "The film is modelled by 8 cubic, periodic and stoichiometric cells of 180 atoms, with no surface and no hydrogen of their own. A learned potential cooled each from a melt, at 10 K/ps from 1,900 to 700 K, at no pressure. r²SCAN relaxed the cells to zero pressure, though a cube keeps a shear stress of about 1 GPa, and aged them: it put a vacancy (neutral, and +2) or a proton at each O, or a hydride beside each metal atom, relaxed, undid that and relaxed again, and kept any form that was over 0.04 eV lower with no O–O or metal–metal bond. A wider search can still find lower ones. A sputtered or ALD film isn't made so, and its structure may differ.", "known_errors": "At 34 sites r²SCAN's search was repeated with twice the effort and another seed. Of their 50 lowest barriers, 37 stayed within 0.05 eV. The rest moved by a median of 24%, and three several-fold, mostly as the defect began in another form. At the full cutoff and with opposite finite differences, 12 hops' r²SCAN prefactors moved by 0.08 of a decade (root mean square; 20%), but the harmonic approximation itself wasn't tested. Converged again in cells eight times as large, in r²SCAN at the lower cutoff, 61 barriers moved by 0.10 eV (root mean square; 12% of their mean), and most where the defect rearranges the film widely. Nine more had saddles whose filled level lay over r²SCAN's conduction edge or within 0.3 eV of it, and at least four of those ionised. Even with their electrons kept at the defect, the nine fell by 25% on average (17% in HSE06 at those structures), and two by over 75%. At the same structures, 31 r²SCAN barriers differed in VASP by 0.05 eV (root mean square; 6%). Against the RPA at the same structures, 36 barriers of defects with H were on average 12% lower in r²SCAN, and 7 to 8% in HSE06 and DD-PBE0, while HISS's scattered by 12%. For 24 of bare vacancies, the root mean square difference was 5% in HSE06 and DD-PBE0, 10% in r²SCAN and 14% in HISS.", "lab_check": "We found no measured barrier or rate that is known to be this defect's, so these values are unchecked. Models of films' anneals and transistors' drift that were built on like calculations have missed their tests against measurements.", "cell": {"atoms": "In24 Ga48 O108", "side_Å": 13.18, "film's_density_g/cm³": 5.82}, "site": "cell 8, site 72 (InGa2), an O that was chosen at random, apart from its cell's others", "charges": [{"charge": "+1", "start": {"vacant_O_site_in_the_perfect_film": {"its_metals_(and_how_many_O_each_has)": "Ga at 1.85 Å (5 O), Ga at 1.89 Å (5 O), In at 2.13 Å (5 O)", "Bader_charge_e": -1.31, "electron's_potential_energy_over_the_mean_at_O_eV": -0.12}, "hydrogen_is": "H on metal", "hydrogen": [{"nearest_O_Å": 2.543, "its_metals": "Ga at 1.64 Å (4 O), In at 1.96 Å (4 O)", "Bader_charge_e": -0.47}]}, "search": "36 relaxations at neighbouring places, 19 NEBs and 26 saddles", "ionising": "It can give electrons to the conduction band, as it becomes a hydroxyl. In r²SCAN the lowest such way found has its top 1.05 eV over the start. That is only an upper bound, and has no rate, since the band lies well over its true edge at this k-point.", "hops": [{"hop": "the O about the H rearrange", "saddles_on_the_way": 1, "H_moves_Å": [1.03], "film's_change": {"furthest_move": "O by 1.89 Å", "move_over_0.5_Å": "3 O", "bonds_broken": "3 Ga–O", "bonds_made": "1 In–O and 1 Ga–O"}, "saddle": {"its_unstable_mode_moves_most": "O", "hydrogen": [{"nearest_O_Å": 2.461, "its_metals": "Ga at 1.62 Å (4 O), In at 1.93 Å (4 O)", "Bader_charge_e": -0.47}], "moving_O's_metals": "Ga at 1.77 Å (4 O), In at 2.02 Å (4 O)", "atoms_within_3.5_Å_of_the_moving_O_xyz": "O 0.00 0.00 0.00; Ga -1.24 -0.37 1.20; In 0.10 1.20 -1.62; H 0.19 -0.55 -2.43; Ga -0.15 -2.08 -2.01; O -0.45 -0.53 2.92; O 1.99 2.07 -1.02; O -2.88 0.44 0.93; O -1.05 2.29 1.94; O 1.56 -2.52 -1.22; O -1.89 -2.20 1.39; O 1.98 0.97 2.36; O -1.97 1.44 -2.23; Ga 0.70 2.28 2.37; Ga 1.41 -0.80 3.04", "imaginary_wavenumber_cm⁻¹": 98}, "end": {"hydrogen_is": "H on metal", "hydrogen": [{"nearest_O_Å": 2.291, "its_metals": "Ga at 1.76 Å (5 O), In at 1.94 Å (5 O)", "Bader_charge_e": -0.47}]}, "end_over_the_start_eV": {"r²SCAN": -0.75, "HSE06": -0.81, "DD-PBE0": -0.83, "HISS": -0.9, "HSE06, relaxed": -0.8}, "barrier_eV": {"r²SCAN": 0.43, "HSE06": 0.35, "DD-PBE0": 0.35, "HISS": 0.29, "HSE06, relaxed": 0.36}, "barrier's_range_across_methods": {"eV": 0.14, "percent_of_their_mean": 40}, "zero-point_change_eV": 0.02, "rates": {"100 °C": {"prefactor_THz": 2.7, "log10_of_the_rate_per_second": {"r²SCAN": 6.7, "HSE06": 7.7, "DD-PBE0": 7.8, "HISS": 8.6, "HSE06, relaxed": 7.6}, "range_in_decades": 1.9, "H's_rate_over_D's": 0.9}, "250 °C": {"prefactor_THz": 3.4, "log10_of_the_rate_per_second": {"r²SCAN": 8.4, "HSE06": 9.1, "DD-PBE0": 9.2, "HISS": 9.8, "HSE06, relaxed": 9.1}, "range_in_decades": 1.4, "H's_rate_over_D's": 0.9}, "400 °C": {"prefactor_THz": 3.8, "log10_of_the_rate_per_second": {"r²SCAN": 9.4, "HSE06": 9.9, "DD-PBE0": 10.0, "HISS": 10.4, "HSE06, relaxed": 9.9}, "range_in_decades": 1.1, "H's_rate_over_D's": 0.9}}}, {"hop": "from H on metal to a hydroxyl", "saddles_on_the_way": 1, "H_moves_Å": [2.75], "film's_change": {"furthest_move": "In by 0.61 Å", "move_over_0.5_Å": "1 In and 1 O", "bonds_broken": "1 Ga–O", "bonds_made": "1 Ga–O"}, "saddle": {"its_unstable_mode_moves_most": "H", "hydrogen": [{"nearest_O_Å": 1.451, "its_metals": "Ga at 1.70 Å (3 O), In at 2.32 Å (4 O)", "Bader_charge_e": -0.06}], "atoms_within_3.5_Å_of_the_moving_H_xyz": "H 0.00 0.00 0.00; O 0.91 -1.13 0.07; Ga -1.18 -0.77 -0.96; In -0.69 2.18 -0.40; Ga 2.59 -0.51 -0.54; O -1.29 -2.50 -0.15; O -0.93 2.16 1.68; O -0.63 -1.06 -2.68; Ga 0.56 -2.83 0.78; O 2.79 0.87 0.72; O 2.18 0.05 -2.28; O -3.04 -0.50 -1.18; Ga -2.08 0.95 2.44; O 1.15 3.29 0.03", "imaginary_wavenumber_cm⁻¹": 1284}, "end": {"hydrogen_is": "a hydroxyl", "hydrogen": [{"nearest_O_Å": 0.977, "next_O_Å": 2.07, "between_those_O_Å": 2.91, "nearest_O's_metals": "Ga at 1.95 Å (5 O), Ga at 2.05 Å (5 O)", "Bader_charge_e": 0.6}], "trapped_electrons": {"of_the_highest_filled_level": "Ga with 3 O has 23% (and gains 0.73 e), In with 4 O has 16% (and gains 0.47 e)", "closest_of_those_metals": "Ga–In at 2.72 Å, against 3.59 in the perfect film"}}, "end_over_the_start_eV": {"r²SCAN": -0.04, "HSE06": -0.16, "DD-PBE0": -0.15, "HISS": -0.05, "HSE06, relaxed": -0.15}, "barrier_eV": {"r²SCAN": 1.44, "HSE06": 1.44, "DD-PBE0": 1.47, "HISS": 1.61, "HSE06, relaxed": 1.44}, "barrier's_range_across_methods": {"eV": 0.17, "percent_of_their_mean": 12}, "zero-point_change_eV": -0.07, "rates": {"100 °C": {"prefactor_THz": 340.0, "log10_of_the_rate_per_second": {"r²SCAN": -4.8, "HSE06": -4.9, "DD-PBE0": -5.3, "HISS": -7.2, "HSE06, relaxed": -4.9}, "range_in_decades": 2.3, "H's_rate_over_D's": 3.8}, "250 °C": {"prefactor_THz": 120.0, "log10_of_the_rate_per_second": {"r²SCAN": 0.2, "HSE06": 0.2, "DD-PBE0": -0.1, "HISS": -1.4, "HSE06, relaxed": 0.2}, "range_in_decades": 1.6, "H's_rate_over_D's": 2.1}, "400 °C": {"prefactor_THz": 79.0, "log10_of_the_rate_per_second": {"r²SCAN": 3.2, "HSE06": 3.1, "DD-PBE0": 2.9, "HISS": 1.9, "HSE06, relaxed": 3.1}, "range_in_decades": 1.3, "H's_rate_over_D's": 1.8}}}, {"hop": "from H on metal to a hydroxyl", "saddles_on_the_way": 1, "H_moves_Å": [2.44], "film's_change": {"furthest_move": "In by 0.59 Å", "move_over_0.5_Å": "1 In", "bonds_broken": "1 Ga–O"}, "saddle": {"its_unstable_mode_moves_most": "H", "hydrogen": [{"nearest_O_Å": 1.391, "next_O_Å": 2.72, "between_those_O_Å": 3.06, "nearest_O's_metals": "Ga at 1.82 Å (4 O), Ga at 1.88 Å (4 O)", "its_metals": "Ga at 1.69 Å (3 O), In at 2.44 Å (4 O)", "Bader_charge_e": -0.03}], "atoms_within_3.5_Å_of_the_moving_H_xyz": "H 0.00 0.00 0.00; O -1.13 -0.55 -0.60; Ga 1.35 -0.95 -0.34; Ga -1.45 0.98 -1.54; In 1.19 2.13 0.04; O -0.86 2.50 -0.65; O 0.70 -2.66 0.38; O 1.46 -1.25 -2.16; Ga -0.09 0.76 2.87; Ga -2.68 -1.48 -0.12; O 1.07 1.97 2.11; O -0.52 -1.07 2.96; Ga -0.58 -2.63 1.94; O -0.52 0.92 -3.15; O 2.97 -1.43 0.43; O -1.72 1.54 2.58", "imaginary_wavenumber_cm⁻¹": 1243}, "end": {"hydrogen_is": "a hydroxyl", "hydrogen": [{"nearest_O_Å": 0.971, "next_O_Å": 2.64, "between_those_O_Å": 3.43, "nearest_O's_metals": "Ga at 1.89 Å (4 O), Ga at 1.98 Å (4 O)", "Bader_charge_e": 0.58}], "trapped_electrons": {"of_the_highest_filled_level": "Ga with 3 O has 22% (and gains 0.75 e), In with 4 O has 16% (and gains 0.48 e)", "closest_of_those_metals": "Ga–In at 2.72 Å, against 3.59 in the perfect film"}}, "end_over_the_start_eV": {"r²SCAN": 0.55, "HSE06": 0.42, "DD-PBE0": 0.43, "HISS": 0.51, "HSE06, relaxed": 0.43}, "barrier_eV": {"r²SCAN": 1.56, "HSE06": 1.55, "DD-PBE0": 1.58, "HISS": 1.7, "HSE06, relaxed": 1.55}, "barrier's_range_across_methods": {"eV": 0.15, "percent_of_their_mean": 9}, "zero-point_change_eV": -0.05, "rates": {"100 °C": {"prefactor_THz": 310.0, "log10_of_the_rate_per_second": {"r²SCAN": -6.5, "HSE06": -6.5, "DD-PBE0": -6.8, "HISS": -8.5, "HSE06, relaxed": -6.5}, "range_in_decades": 2.0, "H's_rate_over_D's": 3.4}, "250 °C": {"prefactor_THz": 120.0, "log10_of_the_rate_per_second": {"r²SCAN": -0.9, "HSE06": -0.9, "DD-PBE0": -1.1, "HISS": -2.3, "HSE06, relaxed": -0.9}, "range_in_decades": 1.4, "H's_rate_over_D's": 2.1}, "400 °C": {"prefactor_THz": 89.0, "log10_of_the_rate_per_second": {"r²SCAN": 2.3, "HSE06": 2.3, "DD-PBE0": 2.1, "HISS": 1.2, "HSE06, relaxed": 2.3}, "range_in_decades": 1.1, "H's_rate_over_D's": 1.8}}}]}], "note_on_the_runs": "A run of rough relaxations has up to four, with the time of all and the steps of the longest.", "run_times": ["rough r²SCAN relaxations of a search, in our DFT code, 9 runs (180 atoms): 234 to 512 s each on 8 vCPUs (AMD EPYC).", "rough r²SCAN bands, with their saddles and descents, in our DFT code, 19 runs (180 atoms): 169 to 2,578 s each on 8 vCPUs (AMD EPYC, Intel Xeon).", "r²SCAN saddle search and single point, in our DFT code, 4 runs (180 atoms): 244 to 643 s each on 8 vCPUs (AMD EPYC, Intel Xeon).", "single points in HSE06, DD-PBE0, HISS, with the search for lower states, in our DFT code, 4 runs (180 atoms): 1,168 to 3,512 s each on 16 vCPUs (Intel Xeon).", "HSE06 saddle search and single point, in our DFT code, 2 runs (180 atoms): 1,130 to 3,024 s each on 16 vCPUs (Intel Xeon).", "r²SCAN relaxation and single point, in our DFT code, 3 runs (180 atoms): 233 to 607 s each on 8 vCPUs (AMD EPYC, Intel Xeon).", "single points in HSE06, DD-PBE0, HISS, with the search for lower states, in our DFT code, 2 runs (180 atoms): 43 to 45 s each on one H100.", "HSE06 relaxation and single point, in our DFT code, 3 runs (180 atoms): 1,380 to 2,190 s each on 16 vCPUs (Intel Xeon).", "the whole cell's rough r²SCAN force constants, by finite differences, in our DFT code, 4 runs (180 atoms): 14,844 to 21,046 s each on 4 vCPUs (AMD EPYC).", "HSE06 saddle search and single point, in our DFT code (180 atoms): 33 s on one H100."]}